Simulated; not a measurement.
{"series": "Competing phases: rock-salt SrO with n times 1 Be for Sr, with its cations in a quasi-random order, stress-free", "what_changes": "the share", "about": "These values are gathered from the members' own records, and the series may have further members that aren't given here. A pair of members is compared in the methods that have both. The methods disagree on it if two put it in opposite orders, each by more than any stated margin, and it's otherwise too close to tell if one is within that margin. Signs are counted likewise. A percentage is null where the mean size is within the margin. Agreement between methods doesn't show that they're right.", "quantities": [{"quantity": "the wurtzite phase's energy over the rock-salt one's, in meV per formula unit", "methods_and_checks": [{"for": ["n = 0"], "about": "DFT in VASP at 0 K, in small ordered cells, from structures that the learned potential PET-MAD proposed. Each functional has its own relaxations, but for HSE06, which is on the r²SCAN+rVV10 structures. Of the checks against measurements that bear on such cells, r²SCAN+rVV10 passed 1 and missed none, as the members' records say."}, {"for": ["n = 1 in 16 formula units, Sr₁₅BeO₁₆", "n = 2 in 16 formula units, Sr₁₄Be₂O₁₆", "n = 4 in 16 formula units, Sr₁₂Be₄O₁₆"], "about": "DFT in VASP at 0 K, in small ordered cells, from structures that the learned potential PET-MAD proposed. Each functional has its own relaxations, but for HSE06, which is on the r²SCAN+rVV10 structures. Of the checks against measurements that bear on such cells, r²SCAN+rVV10 passed 1 and missed none, as the members' records say. A doped cell is one arrangement in one shape of cell, either of which can decide the sign of a change."}], "members": [{"member": "n = 0", "r²SCAN+rVV10": 214.8, "PBEsol": 147.6, "LDA": 186.8, "HSE06": 126.9}, {"member": "n = 1 in 16 formula units, Sr₁₅BeO₁₆", "r²SCAN+rVV10": 196.7, "PBEsol": 135.4, "LDA": 172.9, "HSE06": 113.6}, {"member": "n = 2 in 16 formula units, Sr₁₄Be₂O₁₆", "note": "From some starts the learned potential relaxed the wurtzite cell into another structure, which it put about 81 meV per formula unit lower, so that cell is probably only metastable.", "PBEsol": 110.0}, {"member": "n = 4 in 16 formula units, Sr₁₂Be₄O₁₆", "note": "As the cell repeats, its added Be atoms form endless rows of sites under 4 Å apart. From some starts the learned potential relaxed the rock-salt cell into another structure, which it put about 31 meV per formula unit lower, so that cell is probably only metastable. From one start the LDA relaxed the wurtzite cell into another structure, 43 meV per formula unit lower. From some starts the learned potential relaxed the wurtzite cell into another structure, which it put about 125 meV per formula unit lower, so that cell is probably only metastable. The wurtzite cell is at the edge of what counts as that phase, since in r²SCAN+rVV10, PBEsol and the LDA its bonds or its shape have changed by more than the search itself allowed.", "r²SCAN+rVV10": 42.7, "PBEsol": 41.3, "LDA": 46.2, "HSE06": 38.6}], "agreement": {"margin": 1.5, "all methods": {"on_each_member's_sign": {"agree": 3, "disagree": 0}, "on_each_pair's_order": {"agree": 3, "disagree": 0}}, "r²SCAN+rVV10 against PBEsol": {"on_each_member's_sign": {"agree": 3, "disagree": 0}, "on_each_pair's_order": {"agree": 3, "disagree": 0}, "mean_difference": 43.3, "mean_absolute_difference_as_percent_of_the_mean_size": 40.1, "mean_absolute_difference_in_changes_between_members_as_percent_of_their_mean_size": 61.9}, "LDA against PBEsol": {"on_each_member's_sign": {"agree": 3, "disagree": 0}, "on_each_pair's_order": {"agree": 3, "disagree": 0}, "mean_difference": 27.2, "mean_absolute_difference_as_percent_of_the_mean_size": 25.2, "mean_absolute_difference_in_changes_between_members_as_percent_of_their_mean_size": 32.3}, "HSE06 against PBEsol": {"on_each_member's_sign": {"agree": 3, "disagree": 0}, "on_each_pair's_order": {"agree": 3, "disagree": 0}, "mean_difference": -15.1, "mean_absolute_difference_as_percent_of_the_mean_size": 13.9, "mean_absolute_difference_in_changes_between_members_as_percent_of_their_mean_size": 18.0}}}, {"quantity": "its energy over the compounds into which it could split, in meV per formula unit", "methods_and_checks": ["DFT in VASP at 0 K, in small ordered cells, from structures that the learned potential PET-MAD proposed. Each functional has its own relaxations, but for HSE06, which is on the r²SCAN+rVV10 structures. For such cells it has no check against measurements. A doped cell is one arrangement in one shape of cell, either of which can decide the sign of a change."], "members": [{"member": "n = 1 in 16 formula units, Sr₁₅BeO₁₆", "r²SCAN+rVV10": 128.6, "PBEsol": 117.0, "LDA": 124.8, "HSE06": 120.0}, {"member": "n = 2 in 16 formula units, Sr₁₄Be₂O₁₆", "r²SCAN+rVV10": 213.0, "PBEsol": 193.5, "LDA": 208.6, "HSE06": 193.0}, {"member": "n = 4 in 16 formula units, Sr₁₂Be₄O₁₆", "note": "As the cell repeats, its added Be atoms form endless rows of sites under 4 Å apart. From some starts the learned potential relaxed the rock-salt cell into another structure, which it put about 31 meV per formula unit lower, so that cell is probably only metastable.", "r²SCAN+rVV10": 286.9, "PBEsol": 262.7, "LDA": 290.6, "HSE06": 249.2}], "agreement": {"margin": 1.5, "all methods": {"on_each_member's_sign": {"agree": 3, "disagree": 0}, "on_each_pair's_order": {"agree": 3, "disagree": 0}}, "PBEsol against r²SCAN+rVV10": {"on_each_member's_sign": {"agree": 3, "disagree": 0}, "on_each_pair's_order": {"agree": 3, "disagree": 0}, "mean_difference": -18.4, "mean_absolute_difference_as_percent_of_the_mean_size": 8.8, "mean_absolute_difference_in_changes_between_members_as_percent_of_their_mean_size": 8.0}, "LDA against r²SCAN+rVV10": {"on_each_member's_sign": {"agree": 3, "disagree": 0}, "on_each_pair's_order": {"agree": 3, "disagree": 0}, "mean_difference": -1.5, "mean_absolute_difference_as_percent_of_the_mean_size": 1.9, "mean_absolute_difference_in_changes_between_members_as_percent_of_their_mean_size": 5.1}, "HSE06 against r²SCAN+rVV10": {"on_each_member's_sign": {"agree": 3, "disagree": 0}, "on_each_pair's_order": {"agree": 3, "disagree": 0}, "mean_difference": -22.1, "mean_absolute_difference_as_percent_of_the_mean_size": 10.5, "mean_absolute_difference_in_changes_between_members_as_percent_of_their_mean_size": 18.4}}}]}